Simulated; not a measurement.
{"formula": "Cm5Nb2O12", "space_group": "C2/m", "property": "orbital make-up of the electronic states", "method": {"name": "r²SCAN, with Löwdin's projections of the states", "program": "our DFT code", "known_error": "In our tests on 61 crystals, our DFT code and VASP agreed within 0.05 eV on a centre and 1 point on a share nine times in ten, but another choice of orbitals often changes a share by 10 to 60% of itself, and typically moves a centre by 0.1 eV, or by 0.3 for an early metal's d and 0.7 for a metal's p."}, "notes": ["Our DFT code projects the states on free atoms' orbitals, made orthogonal by Löwdin's method, and our own script averages over energy, so counts and shares are approximate.", "A shell's centre is the mean energy of the middle 80% of its filled states, over all its element's atoms, and its marks are the means around their 10% and 90% points. Its count includes its share of the bonds, so a formally empty shell has one too.", "What a shell has below the lowest energy that is counted, as in the 2s bands of N, O and F, is left out, so its count can be short.", "Energies are from the valence-band top, and states are counted down to −12 eV. A shell may have gaps between its marks, so its centre is a mean and needn't be a level. Weight in a distant band can pull a mark far out, and the centre too.", "In reality the 5f states of Cm are much changed by spin–orbit coupling and by correlation, which are left out, so their figures are only a rough guide.", "The shares of the highest filled and the lowest empty state are means over any states that are degenerate with them. Those within 0.3 eV can differ, since a flatter band nearby can outweigh that state.", "The rest of the states lies in shells that aren't named, such as most elements' outer s, or in no orbital, as between the atoms. Most metals' empty p shells aren't projected on, so their neighbours' counts and shares take in part of that weight.", "The d shell of Cm is wide enough to take in part of the neighbours' states, so its weight in the filled states can be too high.", "The remaining notes are on the crystal's structure and ground state.", "Nearly all the compounds of Cm from which the hull is built are copies of like elements' compounds, so a missing competing phase is likelier than usual.", "r²SCAN can choose the wrong magnetic order, or give one to a crystal that really has none."], "caution": "The crystal's structure or ground state is in some doubt; see the notes after the results.", "structure": {"cell": {"a": 12.667, "b": 6.014, "c": 7.61, "beta": 107.48}, "sites": [["Cm", "2a", 0, 0, 0], ["Cm", "4i", 0.3042, 0, 0.139], ["Cm", "4i", 0.3082, 0, 0.6713], ["Nb", "4h", 0, 0.2348, 0.5], ["O", "4i", -0.0003, 0, 0.3093], ["O", "4i", 0.499, 0, 0.6801], ["O", "8j", 0.1549, 0.2509, 0.0762], ["O", "8j", 0.1614, 0.2622, 0.5812]], "relaxed_in": "r²SCAN", "starting_structure": "a guess, made by putting other elements into another crystal's structure, with its cell estimated from like compounds, by learned potentials and a fit to DFT's volumes"}, "values": {"filled_shells": {"Cm 6d": {"electrons_per_atom": 1.1, "centre_eV": -4.57, "lower_mark_eV": -6.2, "upper_mark_eV": -2.8}, "Cm 5f": {"electrons_per_atom": 7.1, "centre_eV": -2.25, "lower_mark_eV": -3.7, "upper_mark_eV": -1.6}, "Nb 4d": {"electrons_per_atom": 2.7, "centre_eV": -5.49, "lower_mark_eV": -6.9, "upper_mark_eV": -0.8}, "O 2p": {"electrons_per_atom": 4.8, "centre_eV": -4.36, "lower_mark_eV": -6.2, "upper_mark_eV": -2.6}}, "shares_within_0.3_eV_of_the_valence_band_top_percent": {"Nb 4d": 69, "O 2p": 23, "Cm 5f": 3, "Cm 6d": 2, "the rest": 4}, "shares_within_0.3_eV_of_the_conduction_band_bottom_percent": {"Nb 4d": 74, "O 2p": 18, "Cm 6d": 3, "Cm 5f": 2, "the rest": 3}, "shares_of_the_highest_filled_state_percent": {"Nb 4d": 67, "O 2p": 25, "Cm 5f": 4, "Cm 6d": 1, "the rest": 3}, "shares_of_the_lowest_empty_state_percent": {"Nb 4d": 74, "O 2p": 16, "Cm 6d": 4, "Cm 5f": 1, "the rest": 4}}, "ground_state": {"method": "r²SCAN", "program": "our DFT code", "energy_above_hull_meV_per_atom": 1, "magnetic_order": "antiferromagnetic", "kind_of_order_is_decided_in_this_method": false}, "notes_on_the_results": {"notes": ["The remaining notes are on the crystal's structure and ground state.", "The magnetic order is undecided, since the lowest states are too close to rank with confidence.", "The gap depends on the order: in r²SCAN and on the same k-points, another state, with a net moment of 6.0 μB per formula unit, has a gap that is 0.19 eV narrower.", "At its size, the gap in r²SCAN is typically 20 to 40% too narrow, by our tests, and can be under half the real one."]}, "run_times": {"this_property": ["Our DFT code, r²SCAN single point with density of states (38 atoms, 60 k-points, 432-point k-mesh for the density of states, spin-polarised): 18 min on 16 vCPUs (Intel Xeon)."]}}